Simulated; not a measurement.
{"material": "P2₁/m Ta₂Se₃(10-1) on Pm-3m CsHgF₃(100)", "family": "metals on semiconductors and insulators", "design": {"substrate": "CsHgF3", "film": "Ta2Se3", "fit": 1}, "method": "One abrupt interface between two stoichiometric slabs in vacuum, at 0 K, with the film strained to the substrate. Indices are on the axes of each space group's standard setting. Each crystal was relaxed beforehand in r²SCAN+rVV10 in VASP. The learned potential PET-MAD ranked its faces and endings, and with D3 chose the arrangement, and but for magnetic metals and some other magnets set the film's thinning and inner displacements and each slab's far face, which DFT holds as they are. r²SCAN+rVV10 in our DFT code (PAW, 480 eV, dipole correction) relaxed up to 6 Å on each side of the interface, and the same atoms of each slab alone, for up to three pairs of endings. The values are those of the pair with the highest work of separation less the cost of its two cuts, which is the potential's less what the bare slabs gain in DFT. Band edges are those of the unstrained bulk crystals in HSE06, plus any spin–orbit shift from r²SCAN in VASP, lined up by the atoms' potentials in each slab's middle, and followed to the interface along any field there.", "check_against_measurements": {"summary": "The barriers were compared with published measurements on 249 pairs, whatever face was measured and with a pair's two barriers related by its measured gap, and were 0.45 eV off for electrons and 0.53 for holes (root mean square), with the largest misses on wide gaps. Their differences between two substrates under one metal beat predicting none, though for electrons only narrowly without the gaps of over 5 eV, but those between two metals on one substrate didn't: they were 0.44 eV off against 0.38, though 70% of those measured at 0.2 eV or more had the right sign. The works were compared with those of 62 pairs, mostly from liquid drops on ceramics or glass and then raised by 28% (the median by which the solid metals' calculated surface energies exceed their liquids' measured surface tensions), and were 0.76 J/m² too high on average, most of all on nitrides, SiC and diamond, and their differences were worse than predicting none (1.04 against 0.54 J/m²). The dipole is unchecked. Where two metals' barriers were calculated to differ by 0.65 eV or more, the measured difference was typically a third of that, so a ranking of metals is the calculation's, and may not hold in real contacts. The 25 electron barriers that were calculated at 0.6 eV or less, with 1.5 eV or more for holes, were 0.5 eV too low on average. About a fifth of the library was added after this comparison: most of its magnets, ordered alloys and semimetals, every crystal of over 24 atoms, and those with Pr, Nd or a noble gas. Eleven electron barriers with those metals, seven of them Cr's, were then 0.77 eV off, or 0.43 without Cr on BN, which was 2.2 eV too low. Three more were stopped unfinished.", "properties": {"electron barrier": {"bar": "missed, with an error in a change of substrate of 0.63 eV, against a bar of 0.40 and 1.31 for predicting no change", "least_change_taken_as_resolved": "0.65 eV"}, "hole barrier": {"bar": "missed, with an error in a change of substrate of 0.80 eV, against a bar of 0.40 and 1.71 for predicting no change", "least_change_taken_as_resolved": "0.8 eV"}}, "failed": {"a barrier's change between two metals on one substrate": "an error of 0.44 eV, against a bar of 0.40 and 0.38 for predicting no change", "work of separation": "an error in a change of 1.04 J/m², against a bar of 0.45 and 0.54 for predicting no change"}}, "known_limit": "Against measurements of liquid metals on crystals with a gap, this method's works of separation did worse than predicting no change. They are those of ideal, clean faces, and can be many times the measured ones, above all on diamond, SiC and nitrides.", "warnings": ["Nothing tests how far the two crystals would react in time, or whether this interface could be grown. Other faces, endings or oxygen contents can give very different values."], "caution": "Some of these results are doubtful; see the notes after them.", "substrate": {"formula": "CsHgF3", "space_group": "Pm-3m", "lattice_lengths_A": [4.573, 4.573, 4.573], "face": "(100)", "cells_in_the_ending": 1, "outer_planes_before_relaxing": "HgF₂, CsF at 2.3 Å", "on_the_relaxed_bare_face": "each element's outermost atom lies at a depth of 0.0 Å for Hg, 0.0 Å for F and 2.3 Å for Cs", "hse06_gap_eV": 2.33, "r2scan_rvv10_gap_without_spin_orbit_coupling_eV": 1.19, "spin_orbit_coupling_included": true, "bare_ionisation_energy_eV": 6.99, "bare_electron_affinity_eV": 4.66}, "film": {"formula": "Ta2Se3", "space_group": "P2_1/m", "lattice_lengths_A": [6.552, 3.415, 9.216], "face": "(10-1)", "cells_in_the_ending": 1, "outer_planes_before_relaxing": "Se₂, Se at 0.5 Å, Ta at 0.8 Å, Ta₂ at 1.8 Å", "on_the_relaxed_bare_face": "each element's outermost atom lies at a depth of 0.0 Å for Se and 1.0 Å for Ta", "note": "The lattice lengths are the unstrained crystal's, and the bare levels the strained film's.", "bare_work_function_eV": 4.58}, "fit": "3 cells of Ta₂Se₃(10-1) on 5 of CsHgF₃(100), with [010] along [012], in 104.5 Å² and 185 atoms; the film is strained by +3.1% and −0.2% in the plane and −1.0% along its normal", "values": {"electron_barrier_eV": 0.15, "hole_barrier_eV": 2.18, "work_of_separation_J_per_m2": 1.04, "shortest_distance_across_A": 2.04, "interface_dipole_eV": -0.22}, "standard_errors": {"electron_barrier_eV": 0.2, "hole_barrier_eV": 0.2, "interface_dipole_eV": 0.2}, "definitions": {"electron_barrier_eV": "The substrate's conduction edge less the Fermi level.", "hole_barrier_eV": "The Fermi level less the substrate's valence edge.", "work_of_separation_J_per_m2": "The energy to part the interface into two relaxed slabs, with the film still strained.", "shortest_distance_across_A": "The shortest distance between an atom of the substrate and one of the film.", "interface_dipole_eV": "How far joining raises the film's levels against the substrate's, from where a common vacuum level puts them.", "standard_errors": "Rough allowances for tied endings, a field in a slab, charge in r²SCAN's bands or a semimetal's gap on the k-mesh. They aren't statistical, and leave out the method's own error."}, "search": ["the learned potential PET-MAD, with D3's dispersion, relaxed 32 placings of 2 pairs of endings, and has a work of separation of 1.04 J/m² for this one", "CsHgF₃ ends, before relaxing and in one cell of its face, in HgF₂, CsF at 2.3 Å", "Ta₂Se₃ ends, before relaxing and in one cell of its face, in Se₂, Se at 0.5 Å, Ta at 0.8 Å, Ta₂ at 1.8 Å"], "other_endings": ["in the same DFT with CsHgF₃ ending in CsF, HgF₂ at 2.3 Å, which ranks 0.61 J/m² behind: electron barrier 0.01 eV, hole barrier 2.32 eV, dipole +0.94 eV and work of separation 0.44 J/m², with a bare ionisation energy of 5.97 eV for CsHgF₃ and Ta–F nearest across (its joined cell's furthest atom, of F, moved 2.03 Å; less sure, for charge in r²SCAN's own bands, a rearranged joined cell and the start of a reaction or of mixing)"], "bonding": "shortest distance across 2.04 Å (Ta–F, the film's atom first); contacts within 1.17 times their covalent radii and 0.7 Å of both atoms' shortest: Ta–F 2.9 per nm² at 2.04–2.08 Å, Se–Hg 2.9 per nm² at 2.56–2.74 Å", "structure": {"cell_A": [[4.573, 9.145, 0.0], [-9.145, 4.573, 0.0], [0.0, 0.0, 46.08]], "symbols": "Cs F Hg F F Cs F Hg F F Cs F Hg F F Cs F Hg F F Cs F Hg F F Cs F Hg F F Cs F Hg F F Cs F Hg F F Cs F Hg F F Cs F Hg F F Cs F Hg F F Cs F Hg F F Cs F Hg F F Cs F Hg F F Cs F Hg F F Cs F Hg F F Cs F Hg F F Cs F Hg F F Cs F Hg F F Cs F Hg F F Cs F Hg F F Cs F Hg F F Cs F Hg F F Cs F Hg F F Cs F Hg F F Se Se Se Ta Ta Ta Ta Se Se Se Se Se Se Ta Ta Ta Ta Se Se Se Se Se Se Ta Ta Ta Ta Se Se Se Se Se Se Ta Ta Ta Ta Se Se Se Se Se Se Ta Ta Ta Ta Se Se Se Se Se Se Ta Ta Ta Ta Se Se Se", "substrate_atoms": 125, "positions_from_the_learned_potential_A": [[-4.58, 4.57, 7.02], [-2.29, 6.86, 6.81], [-2.29, 6.86, 9.05], [-4.58, 6.85, 9.1], [-2.29, 4.57, 9.1], [-4.58, 4.57, 11.39], [-2.29, 6.86, 11.34], [-2.29, 6.86, 13.63], [-4.57, 6.86, 13.63], [-2.29, 4.57, 13.63], [-4.57, 4.57, 15.92], [-2.29, 6.86, 15.92], [-2.29, 6.86, 18.2], [-4.57, 6.86, 18.2], [-2.29, 4.57, 18.2], [-4.57, 4.57, 20.49], [-2.29, 6.86, 20.49], [-2.29, 6.86, 22.78], [-4.57, 6.86, 22.78], [-2.29, 4.57, 22.78], [-4.51, 4.54, 24.95], [-2.38, 6.86, 25.09], [-2.29, 6.76, 27.37], [-4.66, 6.57, 27.15], [-2.18, 4.48, 27.07], [-4.58, 9.14, 7.02], [-2.29, 11.43, 6.81], [-2.29, 11.43, 9.05], [-4.58, 11.42, 9.1], [-2.29, 9.15, 9.1], [-4.58, 9.14, 11.39], [-2.29, 11.43, 11.34], [-2.29, 11.43, 13.63], [-4.57, 11.43, 13.63], [-2.29, 9.15, 13.63], [-4.57, 9.15, 15.92], [-2.29, 11.43, 15.92], [-2.29, 11.43, 18.2], [-4.57, 11.43, 18.2], [-2.29, 9.15, 18.2], [-4.57, 9.15, 20.49], [-2.29, 11.43, 20.49], [-2.29, 11.43, 22.78], [-4.57, 11.43, 22.78], [-2.29, 9.15, 22.78], [-4.49, 9.09, 25.0], [-2.49, 11.57, 25.24], [-2.14, 11.27, 27.47], [-4.18, 11.55, 28.52], [-2.44, 9.04, 27.25], [4.57, 9.14, 7.02], [-6.87, 6.86, 6.81], [-6.86, 6.86, 9.05], [-0.0, 2.27, 9.1], [-6.87, 4.57, 9.1], [4.57, 9.14, 11.39], [-6.86, 6.86, 11.34], [-6.86, 6.86, 13.63], [0.0, 2.29, 13.63], [-6.86, 4.57, 13.63], [0.0, 0.0, 15.92], [-6.86, 6.86, 15.92], [-6.86, 6.86, 18.2], [0.0, 2.29, 18.2], [-6.86, 4.57, 18.2], [0.0, 0.0, 20.49], [-6.86, 6.86, 20.49], [-6.86, 6.86, 22.78], [0.0, 2.29, 22.78], [-6.86, 4.57, 22.78], [-0.04, 0.04, 24.97], [-6.77, 6.94, 25.03], [-6.79, 6.94, 27.25], [0.21, 2.37, 26.98], [-7.29, 5.05, 28.57], [-0.01, 4.57, 7.02], [2.28, 6.86, 6.81], [2.28, 6.86, 9.05], [-0.0, 6.85, 9.1], [2.28, 4.57, 9.1], [-0.0, 4.57, 11.39], [2.28, 6.86, 11.34], [2.29, 6.86, 13.63], [0.0, 6.86, 13.63], [2.29, 4.57, 13.63], [0.0, 4.57, 15.92], [2.29, 6.86, 15.92], [2.29, 6.86, 18.2], [0.0, 6.86, 18.2], [2.29, 4.57, 18.2], [0.0, 4.57, 20.49], [2.29, 6.86, 20.49], [2.29, 6.86, 22.78], [0.0, 6.86, 22.78], [2.29, 4.57, 22.78], [-0.05, 4.59, 24.92], [2.57, 6.7, 25.42], [2.17, 6.91, 27.53], [-0.0, 6.84, 26.92], [-5.77, 8.67, 28.55], [-0.01, 9.14, 7.02], [-2.29, 2.29, 6.81], [-2.29, 2.29, 9.05], [-0.0, 11.42, 9.1], [2.28, 9.15, 9.1], [-0.0, 9.14, 11.39], [-2.29, 2.28, 11.34], [-2.29, 2.29, 13.63], [-0.0, 11.43, 13.63], [2.29, 9.15, 13.63], [0.0, 9.15, 15.92], [-2.29, 2.29, 15.92], [-2.29, 2.29, 18.2], [-0.0, 11.43, 18.2], [2.29, 9.15, 18.2], [0.0, 9.15, 20.49], [-2.29, 2.29, 20.49], [-2.29, 2.29, 22.78], [-0.0, 11.43, 22.78], [2.29, 9.15, 22.78], [-0.02, 9.17, 25.05], [-2.29, 2.24, 25.05], [-2.2, 2.27, 27.35], [-4.62, 2.42, 27.12], [2.32, 9.22, 27.1], [0.94, 8.93, 39.12], [-5.98, 10.48, 39.27], [-2.44, 10.62, 38.84], [-1.54, 8.27, 38.35], [1.44, 6.77, 37.6], [-4.66, 11.73, 37.46], [-1.68, 10.24, 36.33], [-0.7, 7.84, 36.02], [2.75, 8.02, 35.82], [-4.28, 9.63, 35.73], [-1.62, 10.2, 33.46], [0.57, 7.15, 33.16], [-5.13, 11.97, 33.0], [-4.2, 9.58, 32.75], [-1.15, 8.29, 31.7], [1.92, 8.61, 31.55], [-4.26, 11.59, 30.61], [-3.3, 9.18, 30.34], [0.19, 9.29, 29.79], [2.3, 6.4, 30.03], [-0.59, 5.88, 39.12], [-7.5, 7.44, 39.27], [-3.97, 7.57, 38.84], [-3.06, 5.22, 38.35], [-0.09, 3.72, 37.6], [-6.18, 8.68, 37.46], [-3.2, 7.19, 36.33], [-2.23, 4.8, 36.02], [1.23, 4.97, 35.82], [-5.8, 6.58, 35.73], [-3.13, 7.15, 33.38], [-0.99, 4.16, 33.33], [-6.67, 8.89, 32.97], [-5.69, 6.52, 32.74], [-2.72, 4.98, 31.66], [0.26, 5.23, 31.46], [-5.78, 8.51, 30.59], [-4.86, 6.1, 30.33], [-1.43, 6.34, 29.93], [0.78, 3.24, 29.92], [-2.11, 2.83, 39.12], [-4.45, 13.53, 39.27], [-5.49, 4.53, 38.84], [-0.01, 11.32, 38.35], [2.96, 9.82, 37.6], [-7.71, 5.63, 37.46], [-4.73, 4.14, 36.33], [0.82, 10.89, 36.02], [-0.3, 1.92, 35.82], [-2.76, 12.68, 35.73], [-4.65, 4.09, 33.41], [2.13, 10.31, 33.37], [-8.16, 5.86, 33.0], [-2.64, 12.62, 32.77], [0.29, 11.0, 31.72], [-1.12, 2.36, 31.54], [-7.34, 5.34, 30.61], [-1.73, 12.13, 30.37], [-2.93, 3.15, 29.91], [3.8, 9.42, 29.95]], "relaxed_positions_A": [[-4.58, 4.57, 7.02], [-2.29, 6.86, 6.81], [-2.29, 6.86, 9.05], [-4.58, 6.85, 9.1], [-2.29, 4.57, 9.1], [-4.58, 4.57, 11.39], [-2.29, 6.86, 11.34], [-2.29, 6.86, 13.63], [-4.57, 6.86, 13.63], [-2.29, 4.57, 13.63], [-4.57, 4.57, 15.92], [-2.29, 6.86, 15.92], [-2.29, 6.86, 18.2], [-4.57, 6.86, 18.2], [-2.29, 4.57, 18.2], [-4.57, 4.57, 20.49], [-2.29, 6.86, 20.49], [-2.29, 6.86, 22.78], [-4.57, 6.86, 22.78], [-2.29, 4.57, 22.78], [-4.52, 4.55, 24.96], [-2.37, 6.91, 25.03], [-2.35, 6.77, 27.35], [-4.74, 6.66, 27.03], [-2.25, 4.55, 26.94], [-4.58, 9.14, 7.02], [-2.29, 11.43, 6.81], [-2.29, 11.43, 9.05], [-4.58, 11.42, 9.1], [-2.29, 9.15, 9.1], [-4.58, 9.14, 11.39], [-2.29, 11.43, 11.34], [-2.29, 11.43, 13.63], [-4.57, 11.43, 13.63], [-2.29, 9.15, 13.63], [-4.57, 9.15, 15.92], [-2.29, 11.43, 15.92], [-2.29, 11.43, 18.2], [-4.57, 11.43, 18.2], [-2.29, 9.15, 18.2], [-4.57, 9.15, 20.49], [-2.29, 11.43, 20.49], [-2.29, 11.43, 22.78], [-4.57, 11.43, 22.78], [-2.29, 9.15, 22.78], [-4.52, 9.09, 24.99], [-2.47, 11.52, 25.18], [-2.12, 11.24, 27.47], [-4.2, 11.55, 28.47], [-2.48, 9.05, 27.17], [4.57, 9.14, 7.02], [-6.87, 6.86, 6.81], [-6.86, 6.86, 9.05], [-0.0, 2.27, 9.1], [-6.87, 4.57, 9.1], [4.57, 9.14, 11.39], [-6.86, 6.86, 11.34], [-6.86, 6.86, 13.63], [0.0, 2.29, 13.63], [-6.86, 4.57, 13.63], [0.0, 0.0, 15.92], [-6.86, 6.86, 15.92], [-6.86, 6.86, 18.2], [0.0, 2.29, 18.2], [-6.86, 4.57, 18.2], [0.0, 0.0, 20.49], [-6.86, 6.86, 20.49], [-6.86, 6.86, 22.78], [0.0, 2.29, 22.78], [-6.86, 4.57, 22.78], [-0.02, 0.01, 24.98], [-6.8, 6.91, 24.99], [-6.87, 7.07, 27.23], [0.14, 2.35, 26.87], [-7.28, 5.15, 28.52], [-0.01, 4.57, 7.02], [2.28, 6.86, 6.81], [2.28, 6.86, 9.05], [-0.0, 6.85, 9.1], [2.28, 4.57, 9.1], [-0.0, 4.57, 11.39], [2.28, 6.86, 11.34], [2.29, 6.86, 13.63], [0.0, 6.86, 13.63], [2.29, 4.57, 13.63], [0.0, 4.57, 15.92], [2.29, 6.86, 15.92], [2.29, 6.86, 18.2], [0.0, 6.86, 18.2], [2.29, 4.57, 18.2], [0.0, 4.57, 20.49], [2.29, 6.86, 20.49], [2.29, 6.86, 22.78], [0.0, 6.86, 22.78], [2.29, 4.57, 22.78], [-0.07, 4.62, 24.93], [2.5, 6.68, 25.31], [2.13, 6.94, 27.5], [-0.03, 6.87, 26.89], [-5.75, 8.67, 28.54], [-0.01, 9.14, 7.02], [-2.29, 2.29, 6.81], [-2.29, 2.29, 9.05], [-0.0, 11.42, 9.1], [2.28, 9.15, 9.1], [-0.0, 9.14, 11.39], [-2.29, 2.28, 11.34], [-2.29, 2.29, 13.63], [0.0, 11.43, 13.63], [2.29, 9.15, 13.63], [0.0, 9.15, 15.92], [-2.29, 2.29, 15.92], [-2.29, 2.29, 18.2], [0.0, 11.43, 18.2], [2.29, 9.15, 18.2], [0.0, 9.15, 20.49], [-2.29, 2.29, 20.49], [-2.29, 2.29, 22.78], [0.0, 11.43, 22.78], [2.29, 9.15, 22.78], [-0.04, 9.16, 25.03], [-2.28, 2.24, 25.02], [-2.22, 2.26, 27.31], [-4.62, 2.39, 27.02], [2.32, 9.16, 26.92], [0.96, 8.92, 39.1], [-5.95, 10.48, 39.25], [-2.42, 10.62, 38.82], [-1.51, 8.26, 38.33], [1.46, 6.76, 37.58], [-4.63, 11.72, 37.43], [-1.65, 10.23, 36.31], [-0.68, 7.84, 36.0], [2.78, 8.01, 35.79], [-4.25, 9.63, 35.7], [-1.56, 10.19, 33.39], [0.61, 7.18, 33.15], [-5.08, 11.98, 32.96], [-4.12, 9.57, 32.68], [-1.1, 8.25, 31.61], [1.95, 8.63, 31.49], [-4.23, 11.61, 30.55], [-3.25, 9.17, 30.28], [0.24, 9.31, 29.72], [2.32, 6.39, 29.99], [-0.56, 5.88, 39.1], [-7.47, 7.43, 39.25], [-3.94, 7.57, 38.82], [-3.04, 5.21, 38.33], [-0.06, 3.72, 37.58], [-6.16, 8.67, 37.43], [-3.18, 7.18, 36.31], [-2.2, 4.79, 36.0], [1.26, 4.97, 35.79], [-5.78, 6.58, 35.7], [-3.07, 7.15, 33.35], [-0.95, 4.14, 33.29], [-6.61, 8.88, 32.97], [-5.61, 6.51, 32.69], [-2.67, 4.93, 31.59], [0.31, 5.24, 31.43], [-5.76, 8.48, 30.57], [-4.79, 6.07, 30.28], [-1.38, 6.32, 29.87], [0.83, 3.25, 29.83], [-2.08, 2.83, 39.1], [-4.43, 13.53, 39.25], [-5.46, 4.52, 38.82], [0.01, 11.31, 38.33], [2.99, 9.81, 37.58], [-7.68, 5.63, 37.43], [-4.7, 4.14, 36.31], [0.85, 10.89, 36.0], [-0.27, 1.92, 35.79], [-2.73, 12.67, 35.7], [-4.59, 4.08, 33.38], [2.14, 10.31, 33.32], [-8.11, 5.85, 32.97], [-2.59, 12.6, 32.69], [0.4, 11.08, 31.62], [-1.12, 2.36, 31.45], [-7.32, 5.37, 30.55], [-1.7, 12.15, 30.26], [-2.83, 3.14, 29.75], [3.82, 9.42, 29.83]], "largest_force_eV_per_A": 0.078}, "notes_on_the_results": {"warnings": ["The Fermi level has reached r²SCAN's own conduction band, whose carriers hold it back, so the barriers are less sure. The edges are read just behind the relaxed atoms.", "The joined cell has rearranged, moving an atom of F in CsHgF₃ by 1.7 Å, and another search could end elsewhere.", "The crystals have begun to react or mix, and the values include that. These atoms have lost at least half of their shortest bonds to their own crystal, and are bonded to the other: 3 F of CsHgF₃ (from Hg to Ta)."]}, "run_times": ["structure search with the learned potential PET-MAD and D3 (185 atoms): 502 s on 16 vCPUs (AMD EPYC).", "r²SCAN+rVV10 potentials and edges of a bulk crystal in our DFT code (5 atoms): 5 s on 16 vCPUs (AMD EPYC).", "HSE06 band edges of a bulk crystal in our DFT code (5 atoms): 5 s on 16 vCPUs (AMD EPYC).", "r²SCAN+rVV10 relaxation of a slab in our DFT code, 5 runs (60 to 185 atoms): 98 to 1,181 s each on 16 vCPUs (AMD EPYC, Intel Xeon).", "r²SCAN+rVV10 single point of a slab in our DFT code, 2 runs (185 atoms): 385 to 445 s each on 60 vCPUs (AMD EPYC, Intel Xeon).", "r²SCAN+rVV10 single point of a slab in our DFT code, 3 runs (60 to 125 atoms): 102 to 248 s each on 16 vCPUs (AMD EPYC, Intel Xeon)."]}